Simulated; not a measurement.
{"formula": "K2PbTe3O12", "space_group": "R-3m", "property": "band gap", "method": {"name": "HSE06, without phonons or spin–orbit coupling, but for the values that name the coupling", "program": "dft", "known_error": "In our tests on 150 semiconductors to which it gave 1 to 4 eV, HSE06 missed the measured gap by 0.3 eV on average, and was up to about 1 eV too narrow in ionic ones."}, "notes": ["HSE06's band edges were sought on its k-mesh, at points where the ground state's bands lie at or near their edges, and where its own levels pointed to a narrower gap. So a place that symmetry doesn't fix is usually taken from those bands, and is only rough.", "The change that spin–orbit coupling makes to the gap is from HSE06 made self-consistent with it.", "Coordinates of k are in the reciprocal axes of the conventional cell."], "values": {"band_gap_eV": 2.41, "gap_type": "indirect", "valence_top_at": "near k = (0.24, 0, 1.13)", "conduction_bottom_at": "Γ", "least_direct_gap_eV": 2.44, "least_direct_gap_at": "Γ", "band_gap_with_spin_orbit_eV": 2.43, "gap_type_with_spin_orbit": "indirect, but nearly direct", "least_direct_gap_with_spin_orbit_eV": 2.45}, "structure": {"cell": {"a": 7.268, "c": 17.802}, "sites": [["K", "6c", 0, 0, 0.3753], ["Pb", "3a", 0, 0, 0], ["Te", "9d", 0.5, 0, 0.5], ["O", "18h", 0.1317, 0.8683, 0.1817], ["O", "18h", 0.1474, 0.8526, 0.9382]], "relaxed_in": "r²SCAN", "starting_structure": "a guess, made by putting other elements into another crystal's structure, and relaxing or resizing it with learned potentials"}, "ground_state": {"method": "r²SCAN", "program": "dft", "energy_above_hull_meV_per_atom": 0, "band_gap_eV": 1.42, "band_gap_with_spin_orbit_eV": 1.44, "magnetic_order": "none"}, "run_times": {"this_property": ["HSE06 single point with band energies, 2 runs (18 atoms, bands at 1 k-point): 15 s (16 k-points) and 24 s (4×4×4 k-mesh) on 16 vCPUs (AMD EPYC).", "HSE06+SOC single point with band energies (18 atoms, 16 k-points, bands at 1 k-point): 2.1 min on 16 vCPUs (Intel Xeon).", "Together these used 43 vCPU-minutes."]}}